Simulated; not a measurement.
{"formula": "Y2Ag4Al3", "space_group": "Fmmm", "property": "plasma frequency and Fermi velocity", "method": {"name": "r²SCAN", "program": "The DFT code and BoltzTraP2 26.3.1", "known_error": "In our tests on 28 metals, its plasma frequencies missed the measured ones by 13% in the median and were mostly too high, most of all in the magnets Fe and FeSn, at 1.7 and 2.6 times the measured."}, "notes": ["BoltzTraP2 interpolated the bands from 1491 irreducible k-points. The sums over the Fermi surface are at 300 K, without spin–orbit coupling. The plasma frequency is Drude's, unscreened. All electrons are taken to have one mean free path λ, which isn't calculated. Correlations that make electrons heavier are left out."], "values": {"plasma_frequency_eV": 4.29, "rms_fermi_velocity_1e5_m_per_s": 6.38, "resistivity_times_mean_free_path_1e-16_ohm_m2": 18.1, "lowest_plasma_frequency_eV": 3.7, "highest_plasma_frequency_eV": 4.56, "resistivity_times_mean_free_path_along_best_axis_1e-16_ohm_m2": 16.2, "resistivity_times_mean_free_path_along_worst_axis_1e-16_ohm_m2": 21.9}, "structure": {"cell": {"a": 5.314, "b": 9.405, "c": 13.765}, "sites": [["Y", "8i", 0, 0, 0.369], ["Ag", "16m", 0, 0.1628, 0.1691], ["Al", "4a", 0, 0, 0], ["Al", "8e", 0.25, 0.25, 0]], "relaxed_in": "r²SCAN", "starting_structure": "a guess, made by putting other elements into another crystal's structure, and relaxing or resizing it with learned potentials"}, "ground_state": {"method": "r²SCAN", "program": "dft", "energy_above_hull_meV_per_atom": 9, "magnetic_order": "none"}, "notes_on_the_results": {"notes": ["The plasma frequency is 4.56 eV along c, 4.54 along a and 3.70 along b, with a root mean square of 4.29. On their own k-mesh, these sums have 0.33 states per eV and atom at the Fermi level.", "The resistivity times λ is 16.2 × 10⁻¹⁶ Ω m² along a, 17.0 along c and 21.9 along b, with a harmonic mean of 18.1.", "The remaining notes are on the crystal's structure and ground state.", "The crystal lies 9 meV per atom above another structure of this formula, one from our own calculations in space group C2/m."]}, "run_times": {"this_property": ["r²SCAN single point with band energies (9 atoms, 240 k-points, bands at 90 k-points): 25 s on 4 vCPUs (AMD EPYC).", "r²SCAN single point with band energies, 6 runs (9 atoms, 240 k-points): from 9 s (bands at 218 k-points) to 29 s (bands at 1,491 k-points) on 16 vCPUs, summing to 1.7 min.", "BoltzTraP2, band interpolation and Boltzmann transport, 4 runs (9 atoms, 4 bands): from 4 s (90 irreducible k-points) to 15 s (1,491 irreducible k-points) on 4 vCPUs (AMD EPYC), summing to 30 s.", "Together these used 30 vCPU-minutes."]}}